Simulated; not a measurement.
{"material": "P6₃/mmc Ru(0001) on Pnma Sr₃SiO(100)", "family": "metals on semiconductors and insulators", "design": {"substrate": "Sr3SiO", "film": "Ru", "fit": 1}, "method": "One abrupt interface between two stoichiometric slabs in vacuum, at 0 K, with the film strained to the substrate. Indices are on the axes of each space group's standard setting. Each crystal was relaxed beforehand in r²SCAN+rVV10 in VASP. The learned potential PET-MAD ranked its faces and endings, and with D3 chose the arrangement, and but for magnetic metals and some other magnets set the film's thinning and inner displacements and each slab's far face, which DFT holds as they are. r²SCAN+rVV10 in our DFT code (PAW, 480 eV, dipole correction) relaxed up to 6 Å on each side of the interface, and the same atoms of each slab alone, for up to three pairs of endings. The values are those of the pair with the highest work of separation less the cost of its two cuts, which is the potential's less what the bare slabs gain in DFT. Band edges are those of the unstrained bulk crystals in HSE06, plus any spin–orbit shift from r²SCAN in VASP, lined up by the atoms' potentials in each slab's middle, and followed to the interface along any field there.", "check_against_measurements": {"summary": "The barriers were compared with published measurements on 249 pairs, whatever face was measured and with a pair's two barriers related by its measured gap, and were 0.45 eV off for electrons and 0.53 for holes (root mean square), with the largest misses on wide gaps. Their differences between two substrates under one metal beat predicting none, though for electrons only narrowly without the gaps of over 5 eV, but those between two metals on one substrate didn't: they were 0.44 eV off against 0.38, though 70% of those measured at 0.2 eV or more had the right sign. The works were compared with those of 62 pairs, mostly from liquid drops on ceramics or glass and then raised by 28% (the median by which the solid metals' calculated surface energies exceed their liquids' measured surface tensions), and were 0.76 J/m² too high on average, most of all on nitrides, SiC and diamond, and their differences were worse than predicting none (1.04 against 0.54 J/m²). The dipole is unchecked. Where two metals' barriers were calculated to differ by 0.65 eV or more, the measured difference was typically a third of that, so a ranking of metals is the calculation's, and may not hold in real contacts. The 25 electron barriers that were calculated at 0.6 eV or less, with 1.5 eV or more for holes, were 0.5 eV too low on average. About a fifth of the library was added after this comparison: most of its magnets, ordered alloys and semimetals, every crystal of over 24 atoms, and those with Pr, Nd or a noble gas. Eleven electron barriers with those metals, seven of them Cr's, were then 0.77 eV off, or 0.43 without Cr on BN, which was 2.2 eV too low. Three more were stopped unfinished.", "properties": {"electron barrier": {"bar": "missed, with an error in a change of substrate of 0.63 eV, against a bar of 0.40 and 1.31 for predicting no change", "least_change_taken_as_resolved": "0.65 eV"}, "hole barrier": {"bar": "missed, with an error in a change of substrate of 0.80 eV, against a bar of 0.40 and 1.71 for predicting no change", "least_change_taken_as_resolved": "0.8 eV"}}, "failed": {"a barrier's change between two metals on one substrate": "an error of 0.44 eV, against a bar of 0.40 and 0.38 for predicting no change", "work of separation": "an error in a change of 1.04 J/m², against a bar of 0.45 and 0.54 for predicting no change"}}, "known_limit": "Against measurements of liquid metals on crystals with a gap, this method's works of separation did worse than predicting no change. They are those of ideal, clean faces, and can be many times the measured ones, above all on diamond, SiC and nitrides.", "warnings": ["Nothing tests how far the two crystals would react in time, or whether this interface could be grown. Other faces, endings or oxygen contents can give very different values."], "caution": "Some of these results are doubtful; see the notes after them.", "substrate": {"formula": "Sr3SiO", "space_group": "Pnma", "lattice_lengths_A": [7.107, 10.057, 7.12], "face": "(100)", "cells_in_the_ending": 1, "outer_planes_before_relaxing": "Sr₂, Sr₂Si₂O₂ at 1.6 Å", "on_the_relaxed_bare_face": "each element's outermost atom lies at a depth of 0.0 Å for Sr, 1.3 Å for O and 1.5 Å for Si", "hse06_gap_eV": 0.68, "r2scan_rvv10_gap_without_spin_orbit_coupling_eV": 0.47, "spin_orbit_coupling_included": true, "bare_ionisation_energy_eV": 2.05, "bare_electron_affinity_eV": 1.37}, "film": {"formula": "Ru", "space_group": "P6_3/mmc", "lattice_lengths_A": [2.699, 2.699, 4.267], "face": "(0001)", "cells_in_the_ending": 1, "outer_planes_before_relaxing": "Ru, Ru at 2.1 Å", "note": "The lattice lengths are the unstrained crystal's, and the bare levels the strained film's.", "bare_work_function_eV": 5.05}, "fit": "11 cells of Ru(0001) on 1 of Sr₃SiO(100), with [5-4-10] along [001], in 71.6 Å² and 136 atoms; the film is strained by +4.9% and −1.6% in the plane and −0.5% along its normal", "values": {"electron_barrier_eV": 0.66, "hole_barrier_eV": 0.02, "work_of_separation_J_per_m2": 1.86, "shortest_distance_across_A": 2.42, "interface_dipole_eV": 3.02}, "standard_errors": {"electron_barrier_eV": 0.2, "hole_barrier_eV": 0.2, "interface_dipole_eV": 0.2}, "definitions": {"electron_barrier_eV": "The substrate's conduction edge less the Fermi level.", "hole_barrier_eV": "The Fermi level less the substrate's valence edge.", "work_of_separation_J_per_m2": "The energy to part the interface into two relaxed slabs, with the film still strained.", "shortest_distance_across_A": "The shortest distance between an atom of the substrate and one of the film.", "interface_dipole_eV": "How far joining raises the film's levels against the substrate's, from where a common vacuum level puts them.", "standard_errors": "Rough allowances for tied endings, a field in a slab, charge in r²SCAN's bands or a semimetal's gap on the k-mesh. They aren't statistical, and leave out the method's own error."}, "search": ["the learned potential PET-MAD, with D3's dispersion, relaxed 32 placings, and has a work of separation of 1.87 J/m² for this one", "Sr₃SiO ends, before relaxing and in one cell of its face, in Sr₂, Sr₂Si₂O₂ at 1.6 Å", "Ru ends, before relaxing and in one cell of its face, in Ru, Ru at 2.1 Å"], "other_endings": [], "bonding": "shortest distance across 2.42 Å (Ru–Si, the film's atom first); contacts within 1.17 times their covalent radii and 0.7 Å of both atoms' shortest: Ru–Si 4.2 per nm² at 2.42–2.44 Å, Ru–Sr 12.6 per nm² at 2.92–3.73 Å", "structure": {"cell_A": [[7.12, 0.0, 0.0], [0.0, 10.057, 0.0], [0.0, 0.0, 50.4]], "symbols": "Sr Sr Si Sr O O Sr Si Sr Sr Sr Sr Si Sr O O Sr Si Sr Sr Sr Sr Si Sr O O Sr Si Sr Sr Sr Sr Si Sr O O Sr Si Sr Sr Sr Sr Si Sr O O Sr Si Sr Sr Sr Sr Si Sr O O Sr Si Sr Sr Sr Sr Si Sr O O Sr Si Sr Sr Ru Ru Ru Ru Ru Ru Ru Ru Ru Ru Ru Ru Ru Ru Ru Ru Ru Ru Ru Ru Ru Ru Ru Ru Ru Ru Ru Ru Ru Ru Ru Ru Ru Ru Ru Ru Ru Ru Ru Ru Ru Ru Ru Ru Ru Ru Ru Ru Ru Ru Ru Ru Ru Ru Ru Ru Ru Ru Ru Ru Ru Ru Ru Ru Ru Ru", "substrate_atoms": 70, "positions_from_the_learned_potential_A": [[1.29, 0.06, 6.71], [1.29, 4.97, 6.71], [0.22, 7.54, 8.14], [3.93, 2.52, 7.78], [3.38, 0.05, 8.0], [3.38, 4.97, 8.0], [3.5, 7.54, 8.02], [0.12, 2.51, 8.25], [5.57, 9.89, 9.44], [5.58, 5.19, 9.44], [2.04, 0.25, 10.06], [2.04, 4.78, 10.06], [3.63, 7.54, 11.41], [6.74, 2.51, 11.54], [7.11, 0.01, 11.55], [7.11, 5.01, 11.55], [0.33, 7.54, 11.53], [3.57, 2.52, 11.71], [5.16, 9.77, 13.13], [5.16, 5.32, 13.13], [1.6, 0.29, 13.48], [1.6, 4.74, 13.48], [7.1, 7.54, 14.97], [3.96, 2.51, 15.04], [3.56, 0.0, 15.08], [3.56, 5.03, 15.08], [3.16, 7.54, 15.13], [0.02, 2.51, 15.2], [5.52, 9.77, 16.68], [5.52, 5.32, 16.68], [1.96, 0.29, 17.04], [1.96, 4.74, 17.04], [3.58, 7.54, 18.52], [6.72, 2.51, 18.59], [0.0, 0.0, 18.64], [0.0, 5.03, 18.64], [0.4, 7.54, 18.68], [3.54, 2.51, 18.75], [5.16, 9.77, 20.24], [5.16, 5.32, 20.24], [1.6, 0.29, 20.59], [1.6, 4.74, 20.59], [7.1, 7.54, 22.07], [3.96, 2.51, 22.15], [3.56, 0.0, 22.19], [3.56, 5.03, 22.19], [3.16, 7.54, 22.24], [0.02, 2.51, 22.31], [5.52, 9.77, 23.79], [5.52, 5.32, 23.79], [1.96, 0.29, 24.14], [1.96, 4.74, 24.14], [3.57, 7.53, 25.44], [6.74, 2.51, 25.62], [7.12, 0.03, 25.75], [0.01, 4.99, 25.75], [0.43, 7.55, 25.72], [3.5, 2.51, 25.93], [5.03, 9.66, 27.28], [5.05, 5.43, 27.29], [1.71, 0.15, 27.9], [1.74, 4.87, 27.83], [0.01, 7.53, 28.81], [3.46, 2.57, 30.25], [3.7, 10.05, 29.29], [3.71, 5.03, 29.31], [2.86, 7.47, 30.23], [0.27, 2.48, 31.35], [5.77, 9.71, 30.6], [5.86, 5.35, 30.62], [0.2, 2.52, 43.69], [6.28, 3.72, 41.66], [0.21, 2.5, 39.52], [6.28, 3.71, 37.41], [0.23, 2.51, 35.26], [6.29, 3.67, 33.15], [2.14, 4.35, 43.69], [1.1, 5.55, 41.66], [2.16, 4.33, 39.52], [1.1, 5.54, 37.42], [2.15, 4.34, 35.28], [1.13, 5.56, 33.21], [4.73, 3.43, 43.69], [3.69, 4.63, 41.66], [4.74, 3.42, 39.52], [3.69, 4.62, 37.42], [4.74, 3.42, 35.28], [3.71, 4.65, 33.23], [1.49, 7.09, 43.69], [0.45, 8.29, 41.66], [1.51, 7.08, 39.52], [0.47, 8.29, 37.43], [1.5, 7.06, 35.29], [0.48, 8.25, 33.22], [4.08, 6.17, 43.69], [3.04, 7.38, 41.66], [4.1, 6.16, 39.52], [3.04, 7.37, 37.42], [4.1, 6.15, 35.33], [3.08, 7.34, 33.27], [6.67, 5.26, 43.69], [5.63, 6.46, 41.66], [6.69, 5.25, 39.52], [5.65, 6.45, 37.42], [6.7, 5.23, 35.27], [5.61, 6.53, 33.27], [0.85, 9.83, 43.69], [6.92, 0.98, 41.66], [0.86, 9.82, 39.52], [6.94, 0.98, 37.41], [0.88, 9.8, 35.27], [6.95, 0.96, 33.19], [3.43, 8.92, 43.69], [2.39, 0.06, 41.66], [3.45, 8.9, 39.52], [2.4, 0.07, 37.42], [3.44, 8.92, 35.32], [2.44, 0.0, 33.21], [6.02, 8.0, 43.69], [4.98, 9.21, 41.66], [6.04, 7.99, 39.52], [4.99, 9.21, 37.42], [6.06, 7.99, 35.33], [4.99, 9.16, 33.31], [2.79, 1.6, 43.69], [1.75, 2.81, 41.66], [2.8, 1.59, 39.52], [1.75, 2.8, 37.4], [2.81, 1.58, 35.26], [1.81, 2.82, 33.15], [5.38, 0.69, 43.69], [4.34, 1.89, 41.66], [5.39, 0.68, 39.52], [4.33, 1.89, 37.42], [5.4, 0.69, 35.31], [4.36, 1.86, 33.23]], "relaxed_positions_A": [[1.29, 0.06, 6.71], [1.29, 4.97, 6.71], [0.22, 7.54, 8.14], [3.93, 2.52, 7.78], [3.38, 0.05, 8.0], [3.38, 4.97, 8.0], [3.5, 7.54, 8.02], [0.12, 2.51, 8.25], [5.57, 9.89, 9.44], [5.58, 5.19, 9.44], [2.04, 0.25, 10.06], [2.04, 4.78, 10.06], [3.63, 7.54, 11.41], [6.74, 2.51, 11.54], [7.11, 0.01, 11.55], [7.11, 5.01, 11.55], [0.33, 7.54, 11.53], [3.57, 2.52, 11.71], [5.16, 9.77, 13.13], [5.16, 5.32, 13.13], [1.6, 0.29, 13.48], [1.6, 4.74, 13.48], [7.1, 7.54, 14.97], [3.96, 2.51, 15.04], [3.56, 0.0, 15.08], [3.56, 5.03, 15.08], [3.16, 7.54, 15.13], [0.02, 2.51, 15.2], [5.52, 9.77, 16.68], [5.52, 5.32, 16.68], [1.96, 0.29, 17.04], [1.96, 4.74, 17.04], [3.58, 7.54, 18.52], [6.72, 2.51, 18.59], [0.0, 0.0, 18.64], [0.0, 5.03, 18.64], [0.4, 7.54, 18.68], [3.54, 2.51, 18.75], [5.16, 9.77, 20.24], [5.16, 5.32, 20.24], [1.6, 0.29, 20.59], [1.6, 4.74, 20.59], [7.1, 7.54, 22.07], [3.96, 2.51, 22.15], [3.56, 0.0, 22.19], [3.56, 5.03, 22.19], [3.16, 7.54, 22.24], [0.02, 2.51, 22.31], [5.52, 9.77, 23.79], [5.52, 5.32, 23.79], [1.96, 0.29, 24.14], [1.96, 4.74, 24.14], [3.56, 7.53, 25.48], [6.78, 2.52, 25.65], [7.13, 0.03, 25.74], [0.03, 5.01, 25.74], [0.4, 7.56, 25.66], [3.53, 2.52, 25.91], [5.06, 9.68, 27.28], [5.1, 5.42, 27.3], [1.76, 0.1, 27.85], [1.8, 4.97, 27.76], [0.01, 7.55, 28.8], [3.44, 2.58, 30.18], [3.72, 10.07, 29.27], [3.74, 5.05, 29.29], [2.9, 7.48, 30.21], [0.24, 2.47, 31.41], [5.79, 9.72, 30.6], [5.9, 5.35, 30.62], [0.2, 2.51, 43.72], [6.28, 3.71, 41.69], [0.21, 2.49, 39.55], [6.28, 3.71, 37.42], [0.23, 2.49, 35.31], [6.29, 3.67, 33.24], [2.14, 4.34, 43.72], [1.1, 5.54, 41.69], [2.16, 4.32, 39.55], [1.09, 5.54, 37.44], [2.15, 4.33, 35.3], [1.14, 5.56, 33.28], [4.73, 3.42, 43.72], [3.69, 4.62, 41.69], [4.75, 3.41, 39.55], [3.68, 4.62, 37.43], [4.73, 3.42, 35.32], [3.7, 4.62, 33.29], [1.49, 7.08, 43.72], [0.45, 8.28, 41.69], [1.51, 7.06, 39.55], [0.46, 8.29, 37.44], [1.5, 7.06, 35.32], [0.48, 8.23, 33.27], [4.08, 6.16, 43.72], [3.04, 7.37, 41.69], [4.1, 6.15, 39.55], [3.04, 7.36, 37.44], [4.1, 6.14, 35.34], [3.05, 7.34, 33.31], [6.67, 5.25, 43.72], [5.63, 6.45, 41.69], [6.69, 5.24, 39.55], [5.64, 6.44, 37.44], [6.69, 5.23, 35.3], [5.59, 6.54, 33.32], [0.85, 9.82, 43.72], [6.93, 0.97, 41.69], [0.86, 9.81, 39.55], [6.93, 0.96, 37.43], [0.87, 9.79, 35.3], [6.93, 0.95, 33.27], [3.44, 8.91, 43.72], [2.39, 0.05, 41.69], [3.45, 8.89, 39.55], [2.38, 0.06, 37.44], [3.44, 8.91, 35.34], [2.46, -0.02, 33.28], [6.03, 7.99, 43.72], [4.98, 9.19, 41.69], [6.04, 7.98, 39.55], [4.98, 9.2, 37.44], [6.05, 7.98, 35.36], [4.98, 9.15, 33.35], [2.79, 1.59, 43.72], [1.75, 2.8, 41.69], [2.8, 1.58, 39.55], [1.74, 2.79, 37.42], [2.8, 1.57, 35.29], [1.82, 2.8, 33.22], [5.38, 0.68, 43.72], [4.34, 1.88, 41.69], [5.39, 0.67, 39.55], [4.33, 1.88, 37.43], [5.4, 0.68, 35.33], [4.34, 1.89, 33.28]], "largest_force_eV_per_A": 0.029}, "notes_on_the_results": {"warnings": ["The Fermi level has reached r²SCAN's own valence band, whose carriers hold it back, so the barriers are less sure. The edges are read just behind the relaxed atoms.", "The joined cell has rearranged, moving an atom of Si in Sr₃SiO by 2.0 Å, and another search could end elsewhere."]}, "run_times": ["structure search with the learned potential PET-MAD and D3 (136 atoms): 212 s on 16 vCPUs (AMD EPYC).", "r²SCAN+rVV10 potentials and edges of a bulk crystal in our DFT code (20 atoms): 8 s on 16 vCPUs (AMD EPYC).", "HSE06 band edges of a bulk crystal in our DFT code (20 atoms): 11 s on 60 vCPUs (AMD EPYC).", "r²SCAN+rVV10 relaxation of a slab in our DFT code, 3 runs (66 to 136 atoms): 48 to 493 s each on 16 vCPUs (AMD EPYC).", "r²SCAN+rVV10 single point of a slab in our DFT code (136 atoms): 407 s on 60 vCPUs (Intel Xeon).", "r²SCAN+rVV10 single point of a slab in our DFT code, 2 runs (66 to 70 atoms): 34 to 155 s each on 16 vCPUs (AMD EPYC)."]}